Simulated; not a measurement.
{"series": "Pairs of F on a site of O with a defect on a site of Sn in rutile SnO2, at the charge +1", "what_changes": "the partner", "about": "These values are gathered from the members' own records, and the series may have further members that aren't given here. A pair of members is compared in the methods that have both. The methods disagree on it if two put it in opposite orders, each by more than any stated margin, and it's otherwise too close to tell if one is within that margin. Signs are counted likewise. A percentage is null where the mean size is within the margin. Agreement between methods doesn't show that they're right.", "quantities": [{"quantity": "the relaxation volume with the Fermi level tied to the conduction band's edge, in Å³", "methods_and_checks": ["Plane-wave PAW DFT, from supercells' stresses, with each method on its own lattice. Against measurements, and as a share of their mean size, HSE06 missed the volumes of 12 dopants in Si, Ge, GaAs and diamond by 20% on average, the pressure shifts of 16 levels in Si, Ge, GaAs and InP by 19%, and the traceless dipoles of 6 defects in Si and diamond by 26%, with every clear sign right. Most of those levels' shifts are largely the band's own. No other host was checked, and so no oxide or nitride."], "members": [{"member": "Al on a site of Sn", "HSE06": 2.9, "DD-r²SCAN": 2.9, "HSEsol": 2.5}, {"member": "Ga on a site of Sn", "HSE06": 6.4, "DD-r²SCAN": 6.0, "HSEsol": 5.8}, {"member": "In on a site of Sn", "HSE06": 14.6, "DD-r²SCAN": 14.1, "HSEsol": 13.8}], "agreement": {"margin": 0.7, "all methods": {"on_each_member's_sign": {"agree": 3, "disagree": 0}, "on_each_pair's_order": {"agree": 3, "disagree": 0}}, "DD-r²SCAN against HSE06": {"on_each_member's_sign": {"agree": 3, "disagree": 0}, "on_each_pair's_order": {"agree": 3, "disagree": 0}, "mean_difference": -0.3, "mean_absolute_difference_as_percent_of_the_mean_size": 3.8, "mean_absolute_difference_in_changes_between_members_as_percent_of_their_mean_size": 4.3}, "HSEsol against HSE06": {"on_each_member's_sign": {"agree": 3, "disagree": 0}, "on_each_pair's_order": {"agree": 3, "disagree": 0}, "mean_difference": -0.6, "mean_absolute_difference_as_percent_of_the_mean_size": 7.5, "mean_absolute_difference_in_changes_between_members_as_percent_of_their_mean_size": 3.4}}}]}